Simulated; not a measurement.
{"material": "P6₃mc AlN(0001)A on Fm-3m ZrO₂(111)", "family": "junctions of semiconductors and insulators", "design": {"substrate": "ZrO2 Fm-3m", "film": "AlN", "fit": 1}, "method": "One abrupt interface between two stoichiometric slabs in vacuum, at 0 K, with the film strained to the substrate. Indices are on the axes of each space group's standard setting. Each crystal was relaxed beforehand in r²SCAN+rVV10 in VASP. The learned potential PET-MAD ranked its faces and endings, and with D3 chose the arrangement, and but for magnetic metals and some other magnets set the film's thinning and inner displacements and each slab's far face, which DFT holds as they are. r²SCAN+rVV10 in our DFT code (PAW, 480 eV, dipole correction) relaxed up to 6 Å on each side of the interface, and the same atoms of each slab alone, for up to three pairs of endings. The values are those of the pair whose joined cell has the lowest energy in that DFT, once their unlike far faces are allowed for. The joined cells have the same atoms, and what one far face costs more than another is taken from single points of the same method, on slabs as wide as one repeat of the ending, which have those far faces, as the potential relaxed them, under the same top. Band edges are those of the unstrained bulk crystals in HSE06, plus any spin–orbit shift, lined up by the atoms' potentials in each slab's middle, and followed to the interface along any field there. The spin–orbit shifts of ZrO₂ are from r²SCAN in VASP.", "check_against_measurements": {"summary": "The valence offsets were compared with published measurements on 103 pairs, whatever face was measured, and the conduction offsets on 40, many of them derived from measured gaps. They were 0.91 and 0.93 eV off (root mean square). Half of the valence offsets were within 0.38 eV, but 19 missed by over 1 eV, and the worst by 3.9 eV. Sorted afterwards, those with a face that is said to be made neutral by a partly filled plane, or with a warning of a field, did no better than predicting no change, and those with a gap of over 6 eV were about 1.2 eV off. The work and the dipole are unchecked. About a fifth of the library was added after this comparison: most of its magnets, ordered alloys and semimetals, every crystal of over 24 atoms, and those with Pr, Nd or a noble gas.", "properties": {"valence offset": {"bar": "missed, with a mean error in a change of 0.92 eV, against a bar of 0.35 and 1.76 for predicting no change", "least_change_taken_as_resolved": "0.95 eV"}, "conduction offset": {"bar": "missed, with a mean error in a change of 0.70 eV, against a bar of 0.35 and 1.42 for predicting no change", "least_change_taken_as_resolved": "0.95 eV"}}}, "known_limit": "Our DFT code often warns that a k-mesh, which is shifted off Γ, lacks the crystal's symmetry. For 107 bulk crystals with that warning, the HSE06 gaps were within 0.1 eV of VASP's. Its effect on the slabs is untested.", "warnings": ["Nothing tests how far the two crystals would react in time, or whether this interface could be grown. Other faces, endings or oxygen contents can give very different values."], "caution": "Some of these results are doubtful; see the notes after them.", "substrate": {"formula": "ZrO2", "space_group": "Fm-3m", "lattice_lengths_A": [5.081, 5.081, 5.081], "face": "(111)", "cells_in_the_ending": 1, "outer_planes_before_relaxing": "O, Zr at 0.7 Å, O at 1.5 Å, O at 2.9 Å", "on_the_relaxed_bare_face": "each element's outermost atom lies at a depth of 0.0 Å for O and 0.8 Å for Zr", "hse06_gap_eV": 5.0, "r2scan_rvv10_gap_without_spin_orbit_coupling_eV": 3.89, "spin_orbit_coupling_included": true, "bare_ionisation_energy_eV": 7.88, "bare_electron_affinity_eV": 2.89}, "film": {"formula": "AlN", "space_group": "P6_3mc", "lattice_lengths_A": [3.102, 3.102, 4.972], "face": "(0001)A", "cells_in_the_ending": 4, "outer_planes_before_relaxing": "N, Al₄ at 1.9 Å, N₄ at 2.5 Å", "on_the_relaxed_bare_face": "each element's outermost atom lies at a depth of 0.0 Å for N and 1.1 Å for Al", "note": "The lattice lengths are the unstrained crystal's, and the bare levels the strained film's.", "hse06_gap_eV": 5.64, "r2scan_rvv10_gap_without_spin_orbit_coupling_eV": 4.88, "spin_orbit_coupling_included": false, "bare_ionisation_energy_eV": 8.18, "bare_electron_affinity_eV": 2.53}, "fit": "4 cells of AlN(0001)A on 3 of ZrO₂(111), with [2-1-10] along [1-21], in 33.5 Å² and 135 atoms; the film is strained by +0.3% and +0.3% in the plane and −0.2% along its normal", "values": {"valence_offset_eV": 0.88, "conduction_offset_eV": 1.53, "work_of_separation_J_per_m2": 3.11, "shortest_distance_across_A": 1.71, "interface_dipole_eV": 1.18, "alignment": "staggered (type II), with the lower conduction edge in ZrO₂ and the higher valence edge in AlN"}, "standard_errors": {"valence_offset_eV": 0.18, "conduction_offset_eV": 0.18, "interface_dipole_eV": 0.18}, "definitions": {"valence_offset_eV": "The film's valence edge less the substrate's.", "conduction_offset_eV": "The film's conduction edge less the substrate's.", "work_of_separation_J_per_m2": "The energy to part the interface into two relaxed slabs, with the film still strained.", "shortest_distance_across_A": "The shortest distance between an atom of the substrate and one of the film.", "interface_dipole_eV": "How far joining raises the film's levels against the substrate's, from where a common vacuum level puts them.", "standard_errors": "Rough allowances for tied endings, a field in a slab, charge in r²SCAN's bands or a semimetal's gap on the k-mesh. They aren't statistical, and leave out the method's own error."}, "search": ["the learned potential PET-MAD, with D3's dispersion, relaxed 32 placings of 2 pairs of endings, and has a work of separation of 3.30 J/m² for this one", "ZrO₂ ends, before relaxing and in one cell of its face, in O, Zr at 0.7 Å, O at 1.5 Å, O at 2.9 Å", "AlN(0001)A is made neutral by a partly filled outer plane, and ends, before relaxing and in 4 cells of its face, in N, Al₄ at 1.9 Å, N₄ at 2.5 Å"], "other_endings": ["in the same DFT with AlN ending in Al₃, N₄ at 0.6 Å, Al₄ at 2.5 Å, which ranks 0.68 J/m² behind: valence offset −0.08 eV, conduction offset +0.57 eV, dipole −2.09 eV and work of separation 2.66 J/m², with a bare ionisation energy of 5.87 eV for AlN and Al–O nearest across (its joined cell's furthest atom, of Zr, moved 2.03 Å; less sure, for a field in a slab, next to no gap in the joined cell, states deep in a bare slab's gap, a rearranged joined cell and the start of a reaction or of mixing)"], "bonding": "shortest distance across 1.71 Å (Al–O, the film's atom first); contacts within 1.17 times their covalent radii and 0.7 Å of both atoms' shortest: Al–O 8.9 per nm² at 1.71–1.79 Å, N–Zr 8.9 per nm² at 2.11–2.38 Å", "structure": {"cell_A": [[0.0, 6.223, 0.0], [-5.389, -3.111, 0.0], [0.0, 0.0, 56.0]], "symbols": "O Zr O O Zr O O Zr O O Zr O O Zr O O Zr O O Zr O O Zr O O Zr O O Zr O O Zr O O Zr O O Zr O O Zr O O Zr O O Zr O O Zr O O Zr O O Zr O O Zr O O Zr O N N N Al Al Al Al N N N N Al Al Al Al N N N N Al Al Al Al N N N N Al Al Al Al N N N N Al Al Al Al N N N N Al Al Al Al N N N N Al Al Al Al N N N N Al Al Al Al N N N N Al Al Al Al N", "substrate_atoms": 63, "positions_from_the_learned_potential_A": [[-3.59, 2.07, 7.1], [-3.59, -0.01, 7.89], [-1.79, 1.04, 8.63], [-3.59, -0.0, 10.04], [-1.8, 1.03, 10.78], [-3.59, 2.07, 11.51], [-1.8, 1.04, 12.98], [-3.59, 2.07, 13.71], [-3.59, 0.0, 14.45], [-3.59, 2.07, 15.91], [-3.59, -0.0, 16.65], [-1.8, 1.04, 17.38], [-3.59, -0.0, 18.85], [-1.8, 1.04, 19.58], [-3.59, 2.07, 20.31], [-1.78, 1.04, 21.77], [-3.6, 2.08, 22.49], [-3.59, -0.0, 23.13], [-3.64, 2.04, 24.67], [-3.38, 0.12, 25.36], [-3.9, 3.16, 26.79], [-5.39, -1.04, 7.1], [-0.0, 6.21, 7.89], [-3.59, 4.15, 8.63], [-5.39, 3.11, 10.04], [-3.6, -2.08, 10.78], [-5.39, -1.04, 11.51], [-3.59, -2.07, 12.98], [-5.39, -1.04, 13.71], [-0.0, 0.0, 14.45], [-5.39, -1.04, 15.91], [-0.0, 0.0, 16.65], [-3.59, -2.07, 17.38], [-0.0, 0.0, 18.85], [-3.59, -2.07, 19.58], [-5.39, -1.04, 20.31], [-3.57, 4.11, 21.79], [-0.0, 2.08, 22.54], [-0.03, 0.05, 23.31], [-5.28, -0.97, 24.77], [-0.1, 0.08, 25.52], [-4.13, -0.33, 27.0], [-1.79, 5.19, 7.1], [-1.8, 3.1, 7.89], [-5.39, 1.04, 8.63], [-1.8, 3.11, 10.04], [-0.0, 4.15, 10.78], [-1.8, 5.18, 11.51], [-0.0, 4.15, 12.98], [-1.8, 5.19, 13.71], [-1.8, 3.11, 14.45], [-1.8, 5.19, 15.91], [-1.8, 3.11, 16.65], [-0.0, 4.15, 17.38], [-1.8, 3.11, 18.85], [0.0, 4.15, 19.58], [-1.8, 5.19, 20.31], [-0.03, 4.18, 21.79], [-1.8, -1.03, 22.49], [-1.77, 3.06, 23.31], [-1.84, -1.05, 24.67], [-1.79, 2.99, 25.52], [-1.01, 4.37, 26.8], [-3.08, 4.44, 48.9], [-0.43, 5.97, 48.9], [-0.43, 2.91, 48.9], [-4.13, -0.45, 48.38], [-4.13, 3.1, 48.37], [-1.31, 4.44, 48.46], [-1.06, 1.33, 48.37], [-3.99, -0.2, 46.52], [-3.99, 2.86, 46.52], [-1.31, 4.44, 46.49], [-1.34, 1.33, 46.52], [-3.11, 1.33, 45.93], [-3.08, 4.44, 45.95], [-0.43, 5.97, 45.95], [-0.43, 2.91, 45.95], [-3.11, 1.33, 44.05], [-3.11, -1.78, 44.05], [-0.41, -0.22, 44.05], [-0.41, 2.89, 44.05], [-4.0, -0.22, 43.47], [-4.0, 2.89, 43.47], [-1.31, 4.44, 43.47], [-1.31, 1.33, 43.47], [-4.0, -0.22, 41.57], [-4.0, 2.89, 41.57], [-1.31, 4.44, 41.57], [-1.31, 1.33, 41.57], [-3.11, 1.33, 40.99], [-3.11, -1.78, 40.99], [-0.41, -0.22, 40.99], [-0.41, 2.89, 40.99], [-3.11, 1.33, 39.09], [-3.11, -1.78, 39.09], [-0.41, -0.22, 39.09], [-0.41, 2.89, 39.09], [-4.0, -0.22, 38.51], [-4.0, 2.89, 38.51], [-1.31, 4.44, 38.51], [-1.31, 1.33, 38.51], [-4.0, -0.22, 36.61], [-4.0, 2.89, 36.61], [-1.31, 4.44, 36.61], [-1.31, 1.33, 36.61], [-3.11, 1.33, 36.03], [-3.11, -1.78, 36.03], [-0.41, -0.22, 36.03], [-0.41, 2.89, 36.03], [-3.11, 1.33, 34.13], [-3.11, -1.78, 34.13], [-0.41, -0.22, 34.13], [-0.41, 2.89, 34.13], [-4.0, -0.22, 33.55], [-4.0, 2.89, 33.55], [-1.31, 4.44, 33.55], [-1.31, 1.33, 33.55], [-4.01, -0.22, 31.64], [-4.01, 2.89, 31.66], [-1.29, 4.45, 31.66], [-1.32, 1.32, 31.67], [-3.11, 1.34, 31.06], [-3.09, 4.44, 31.08], [-0.41, -0.21, 31.03], [-0.44, 2.87, 31.07], [-3.13, 1.35, 29.17], [-3.05, 4.45, 29.21], [-0.4, -0.2, 29.12], [-0.46, 2.83, 29.19], [-4.03, -0.24, 28.71], [-3.97, 2.94, 28.57], [-1.26, 4.43, 28.57], [-1.37, 1.3, 28.47], [-1.62, 1.15, 26.52]], "relaxed_positions_A": [[-3.59, 2.07, 7.1], [-3.59, -0.01, 7.89], [-1.79, 1.04, 8.63], [-3.59, -0.0, 10.04], [-1.8, 1.03, 10.78], [-3.59, 2.07, 11.51], [-1.8, 1.04, 12.98], [-3.59, 2.07, 13.71], [-3.59, 0.0, 14.45], [-3.59, 2.07, 15.91], [-3.59, 0.0, 16.65], [-1.8, 1.04, 17.38], [-3.59, 0.0, 18.85], [-1.8, 1.04, 19.58], [-3.59, 2.07, 20.31], [-1.78, 1.05, 21.76], [-3.59, 2.08, 22.5], [-3.59, 0.0, 23.13], [-3.63, 2.03, 24.68], [-3.4, 0.11, 25.36], [-3.91, 3.15, 26.81], [-5.39, -1.04, 7.1], [-0.0, 6.21, 7.89], [-3.59, 4.15, 8.63], [-5.39, 3.11, 10.04], [-3.6, -2.08, 10.78], [-5.39, -1.04, 11.51], [-3.59, -2.07, 12.98], [-5.39, -1.04, 13.71], [0.0, 0.0, 14.45], [-5.39, -1.04, 15.91], [0.0, 0.0, 16.65], [-3.59, -2.07, 17.38], [0.0, 0.0, 18.85], [-3.59, -2.07, 19.58], [-5.39, -1.04, 20.31], [-3.58, 4.11, 21.79], [0.0, 2.08, 22.54], [-0.03, 0.05, 23.32], [-5.27, -0.97, 24.78], [-0.1, 0.07, 25.54], [-4.11, -0.33, 27.02], [-1.79, 5.19, 7.1], [-1.8, 3.1, 7.89], [-5.39, 1.04, 8.63], [-1.8, 3.11, 10.04], [-0.0, 4.15, 10.78], [-1.8, 5.18, 11.51], [0.0, 4.15, 12.98], [-1.8, 5.19, 13.71], [-1.8, 3.11, 14.45], [-1.8, 5.19, 15.91], [-1.8, 3.11, 16.65], [0.0, 4.15, 17.38], [-1.8, 3.11, 18.85], [0.0, 4.15, 19.58], [-1.8, 5.19, 20.31], [-0.03, 4.18, 21.79], [-1.79, -1.03, 22.5], [-1.77, 3.07, 23.32], [-1.85, -1.04, 24.68], [-1.79, 2.99, 25.53], [-1.03, 4.36, 26.81], [-3.09, 4.44, 48.93], [-0.43, 5.97, 48.93], [-0.43, 2.9, 48.93], [-4.14, -0.45, 48.4], [-4.13, 3.1, 48.4], [-1.32, 4.44, 48.49], [-1.06, 1.32, 48.4], [-4.0, -0.21, 46.55], [-4.0, 2.86, 46.55], [-1.31, 4.44, 46.52], [-1.34, 1.33, 46.55], [-3.11, 1.33, 45.95], [-3.08, 4.44, 45.98], [-0.43, 5.97, 45.98], [-0.43, 2.91, 45.98], [-3.11, 1.33, 44.08], [-3.11, -1.78, 44.08], [-0.42, -0.23, 44.08], [-0.42, 2.88, 44.08], [-4.01, -0.23, 43.5], [-4.01, 2.88, 43.5], [-1.31, 4.44, 43.5], [-1.31, 1.33, 43.5], [-4.01, -0.23, 41.6], [-4.01, 2.88, 41.6], [-1.31, 4.44, 41.6], [-1.31, 1.33, 41.6], [-3.11, 1.33, 41.02], [-3.11, -1.78, 41.02], [-0.42, -0.23, 41.02], [-0.42, 2.88, 41.02], [-3.11, 1.33, 39.12], [-3.11, -1.78, 39.12], [-0.42, -0.23, 39.12], [-0.42, 2.88, 39.12], [-4.01, -0.23, 38.53], [-4.01, 2.88, 38.53], [-1.31, 4.44, 38.53], [-1.31, 1.33, 38.53], [-4.01, -0.23, 36.63], [-4.01, 2.88, 36.63], [-1.31, 4.44, 36.63], [-1.31, 1.33, 36.63], [-3.11, 1.33, 36.05], [-3.11, -1.78, 36.05], [-0.42, -0.23, 36.05], [-0.42, 2.88, 36.05], [-3.11, 1.33, 34.15], [-3.11, -1.78, 34.15], [-0.42, -0.23, 34.15], [-0.42, 2.88, 34.15], [-4.01, -0.23, 33.57], [-4.01, 2.88, 33.57], [-1.31, 4.44, 33.57], [-1.31, 1.33, 33.57], [-4.01, -0.23, 31.67], [-4.01, 2.89, 31.68], [-1.3, 4.44, 31.68], [-1.32, 1.32, 31.69], [-3.11, 1.34, 31.08], [-3.09, 4.44, 31.1], [-0.41, -0.22, 31.06], [-0.44, 2.86, 31.09], [-3.13, 1.35, 29.19], [-3.05, 4.44, 29.22], [-0.41, -0.21, 29.14], [-0.46, 2.83, 29.21], [-4.03, -0.25, 28.73], [-3.98, 2.93, 28.58], [-1.26, 4.42, 28.58], [-1.37, 1.3, 28.49], [-1.62, 1.15, 26.54]], "largest_force_eV_per_A": 0.029}, "notes_on_the_results": {"warnings": ["The slab of AlN carries a field, by which its levels are put 1.17 eV higher at the interface than in its middle. The values are less sure for that.", "Alone, the slab of AlN has states deep in its gap, as a face that isn't fully reconstructed does. Its bare levels, the dipole and the work may therefore be far from a real surface's, and so may the line-up where the crystals hardly bond.", "The joined cell has next to no gap in r²SCAN, so the offsets depend on how the states there are filled.", "The joined cell has rearranged, moving an atom of O in ZrO₂ by 3.1 Å, and another search could end elsewhere.", "The crystals have begun to react or mix, and the values include that. These atoms have lost at least half of their shortest bonds to their own crystal, and are bonded to the other: 1 O of ZrO₂ (from Zr to Al).", "Alone, the slab of AlN has rearranged, moving an atom of N by 1.9 Å. Its bare levels are that slab's, and the work is measured against it.", "The comparison with measurements ranked the pairs of endings by their works of separation less the learned potential's costs of cutting their faces, and wasn't repeated with this ranking."]}, "run_times": ["structure search with the learned potential PET-MAD and D3 (135 atoms): 495 s on 16 vCPUs (AMD EPYC).", "r²SCAN+rVV10 potentials and edges of a bulk crystal in our DFT code, 2 runs (3 to 4 atoms): 3 to 4 s each on 16 vCPUs (AMD EPYC).", "HSE06 band edges of a bulk crystal in our DFT code, 2 runs (3 to 4 atoms): 7 to 8 s each on 16 vCPUs (Intel Xeon).", "r²SCAN+rVV10 relaxation of a slab in our DFT code, 5 runs (63 to 135 atoms): 34 to 302 s each on 16 vCPUs (AMD EPYC).", "r²SCAN+rVV10 single point of a slab in our DFT code, 5 runs (63 to 135 atoms): 23 to 98 s each on 16 vCPUs (AMD EPYC, Intel Xeon).", "r²SCAN+rVV10 single points of two or three slabs that differ in their far faces, for the ranking, in our DFT code (72 to 88 atoms): 185 s on 16 vCPUs (Intel Xeon).", "HSE06 band edges of ZrO₂, at listed points and over the zone, in our DFT code (3 atoms): 10 s on 16 vCPUs (Intel Xeon).", "HSE06 band edges of AlN, at listed points and over the zone, in our DFT code (4 atoms): 10 s on 16 vCPUs (AMD EPYC)."]}